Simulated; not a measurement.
{"formula": "YRh5Sn2", "space_group": "Immm", "property": "orbital make-up of the electronic states", "method": {"name": "r²SCAN, with Löwdin's projections of the states", "program": "our DFT code", "known_error": "In our tests on 61 crystals, our DFT code and VASP agreed within 0.05 eV on a centre and 1 point on a share nine times in ten, but another choice of orbitals often changes a share by 10 to 60% of itself, and typically moves a centre by 0.1 eV, or by 0.3 for an early metal's d and 0.7 for a metal's p."}, "notes": ["Our DFT code projects the states on free atoms' orbitals, made orthogonal by Löwdin's method, and our own script averages over energy, so counts and shares are approximate.", "A shell's centre is the mean energy of the middle 80% of its filled states, over all its element's atoms, and its marks are the means around their 10% and 90% points. Its count includes its share of the bonds, so a formally empty shell has one too.", "Energies are from the Fermi level, and states are counted down to −12 eV, or −17 for Y 4d, Sn 5s and Sn 5p. A shell may have gaps between its marks, so its centre is a mean and needn't be a level. Weight in a distant band can pull a mark far out, and the centre too.", "Densities of states are of both spins, and are converged to about 5%, except beside narrow peaks and in dips. Those at the Fermi level are averaged over about 0.1 eV, so beside a steep edge they take in its tail.", "The rest of the states lies in shells that aren't named, such as most elements' outer s, or in no orbital, as between the atoms. Most metals' empty p shells aren't projected on, so their neighbours' counts and shares take in part of that weight.", "The d shell of Y is wide enough to take in part of the neighbours' states, so its weight in the filled states and at the Fermi level can be too high.", "These states are calculated without spin–orbit coupling, which would split Sn 5p.", "The remaining notes are on the crystal's structure and ground state.", "The magnetic orders were compared without spin–orbit coupling, which is strong on Rh, and can change which is lowest."], "caution": "The crystal's structure or ground state is in some doubt; see the notes after the results.", "values": {"filled_shells": {"Y 4d": {"electrons_per_atom": 1.9, "centre_eV": -2.43, "lower_mark_eV": -4.7, "upper_mark_eV": -0.6}, "Rh 4d": {"electrons_per_atom": 8.4, "centre_eV": -2.31, "lower_mark_eV": -4.2, "upper_mark_eV": -0.6}, "Sn 5s": {"electrons_per_atom": 1.4, "centre_eV": -7.93, "lower_mark_eV": -9.3, "upper_mark_eV": -2.9}, "Sn 5p": {"electrons_per_atom": 2.4, "centre_eV": -3.6, "lower_mark_eV": -5.4, "upper_mark_eV": -1.2}}, "states_at_the_fermi_level_per_eV_per_atom": 0.87, "mean_states_per_eV_per_atom_in_ranges_from_the_fermi_level": {"−1.5 to 0 eV": 1.27, "−0.3 to 0 eV": 0.81, "0 to 0.3 eV": 0.79, "0 to 1.5 eV": 0.49}, "shares_at_the_fermi_level_percent": {"Rh 4d": 80, "Sn 5p": 8, "Y 4d": 3, "Sn 5s": 1, "the rest": 7}, "states_at_the_fermi_level_per_eV_per_atom_of_its_element": {"Y 4d": 0.23, "Rh 4d": 1.11, "Sn 5s": 0.05, "Sn 5p": 0.26}}, "structure": {"cell": {"a": 4.077, "b": 5.942, "c": 11.958}, "sites": [["Y", "2a", 0, 0, 0], ["Rh", "2d", 0.5, 0, 0.5], ["Rh", "8l", 0, 0.2271, 0.3845], ["Sn", "4j", 0.5, 0, 0.2822]], "relaxed_in": "r²SCAN", "starting_structure": "a guess, made by putting other elements into a known structure and scaling its cell"}, "ground_state": {"method": "r²SCAN", "program": "our DFT code", "energy_above_hull_meV_per_atom": 136, "magnetic_order": "ferromagnetic", "kind_of_order_is_decided_in_this_method": false}, "notes_on_the_results": {"notes": ["Within 1.5 eV of the Fermi level the density of states, per eV and atom and averaged over about 0.1 eV, is highest (1.80) at −1.40 eV. Within 1.5 eV of the Fermi level it is lowest (0.32) at +0.55 eV.", "The remaining notes are on the crystal's structure and ground state.", "The crystal's relaxation moved far from the starting structure.", "The magnetic order is undecided, since the lowest states are too close to rank with confidence. DFT often gives a metal weak moments that the real one lacks, so this one's may not be real."]}, "run_times": {"this_property": ["Our DFT code, r²SCAN single point with density of states (8 atoms, 9×9×9 k-mesh, 17×17×17 k-mesh for the density of states, spin-polarised): 86 s on 16 vCPUs (AMD EPYC)."]}}